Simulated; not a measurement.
{"formula": "Hf2Rh5Pt", "space_group": "Pbam", "property": "orbital make-up of the electronic states", "method": {"name": "r²SCAN, with Löwdin's projections of the states", "program": "our DFT code", "known_error": "In our tests on 61 crystals, our DFT code and VASP agreed within 0.05 eV on a centre and 1 point on a share nine times in ten, but another choice of orbitals often changes a share by 10 to 60% of itself, and typically moves a centre by 0.1 eV, or by 0.3 for an early metal's d and 0.7 for a metal's p."}, "notes": ["Our DFT code projects the states on free atoms' orbitals, made orthogonal by Löwdin's method, and our own script averages over energy, so counts and shares are approximate.", "A shell's centre is the mean energy of the middle 80% of its filled states, over all its element's atoms, and its marks are the means around their 10% and 90% points. Its count includes its share of the bonds, so a formally empty shell has one too.", "Energies are from the Fermi level, and states are counted down to −12 eV, or −17 for Hf 5d. A shell may have gaps between its marks, so its centre is a mean and needn't be a level. Weight in a distant band can pull a mark far out, and the centre too.", "Densities of states are of both spins, and are converged to about 5%, except beside narrow peaks and in dips. Those at the Fermi level are averaged over about 0.1 eV, so beside a steep edge they take in its tail.", "The rest of the states lies in shells that aren't named, such as most elements' outer s, or in no orbital, as between the atoms. Most metals' empty p shells aren't projected on, so their neighbours' counts and shares take in part of that weight.", "These states are calculated without spin–orbit coupling, which would split Hf 5d and Pt 5d."], "values": {"filled_shells": {"Hf 5d": {"electrons_per_atom": 2.9, "centre_eV": -3.01, "lower_mark_eV": -5.3, "upper_mark_eV": -0.6}, "Rh 4d": {"electrons_per_atom": 8.2, "centre_eV": -2.63, "lower_mark_eV": -4.8, "upper_mark_eV": -0.8}, "Pt 5d": {"electrons_per_atom": 8.8, "centre_eV": -3.8, "lower_mark_eV": -5.3, "upper_mark_eV": -1.4}}, "states_at_the_fermi_level_per_eV_per_atom": 0.6, "mean_states_per_eV_per_atom_in_ranges_from_the_fermi_level": {"−1.5 to 0 eV": 1.19, "−0.3 to 0 eV": 0.74, "0 to 0.3 eV": 0.63, "0 to 1.5 eV": 0.4}, "shares_at_the_fermi_level_percent": {"Rh 4d": 63, "Hf 5d": 14, "Pt 5d": 6, "the rest": 16}, "states_at_the_fermi_level_per_eV_per_atom_of_its_element": {"Hf 5d": 0.34, "Rh 4d": 0.6, "Pt 5d": 0.31}}, "structure": {"cell": {"a": 5.542, "b": 11.094, "c": 3.944}, "sites": [["Hf", "4g", 0.2434, 0.1272, 0], ["Rh", "2b", 0, 0, 0.5], ["Rh", "4g", 0.2477, 0.3746, 0], ["Rh", "4h", 0.0041, 0.7506, 0.5], ["Pt", "2d", 0, 0.5, 0.5]], "relaxed_in": "r²SCAN", "starting_structure": "a guess, made by putting other elements into another crystal's structure, and relaxing or resizing it with learned potentials"}, "ground_state": {"method": "r²SCAN", "program": "our DFT code", "energy_above_hull_meV_per_atom": 0, "magnetic_order": "none"}, "notes_on_the_results": {"notes": ["Within 1.5 eV of the Fermi level the density of states, per eV and atom and averaged over about 0.1 eV, is highest (1.93) at −1.30 eV. Within 1.5 eV of the Fermi level it is lowest (0.033) at +1.40 eV."]}, "run_times": {"this_property": ["Our DFT code, r²SCAN single point with density of states (16 atoms, 252 k-points, 1,224-point k-mesh for the density of states): 84 s on 16 vCPUs (AMD EPYC)."]}}